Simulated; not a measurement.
{"material": "amorphous As₃₂Ga₁₅Se₅₃", "family": "chalcogenide glasses", "design": {"Ge": 0, "As": 32, "Sb": 0, "Si": 0, "Ga": 15, "chalcogens": {"Se": 100}}, "nominal_atomic_percent": {"As": 32, "Ga": 15, "Se": 53.0}, "method": "One small cell of this glass, which a learned potential quenched from the melt. r²SCAN-D3 in the DFT code relaxed the atoms without spin, in a cell whose volume the potential had set, and HSE06 was run on the result. A gap lies between a cell's highest filled and lowest empty levels at Γ. The gap without tail states leaves about four orbitals per hundred atoms out of each band. The formation energy is from the elements' crystals, with no correction. The quench is many orders of magnitude faster than any real melt's, and the glass has no hydrogen or pores, so a deposited film may be denser or lighter. This composition may crystallise or unmix when it is really melted. In tests r²SCAN-D3 lowered the potential's resting cells by 20 to 75 meV/atom, so the potential's structures are approximate.", "check_against_measurements": "None of these values has been checked against measurements.", "atoms_in_the_cell": {"As": 26, "Ga": 12, "Se": 43}, "shows_crystalline_order": false, "formation_energy_ev_per_atom": -0.215, "r2scan_gap_ev": 1.019, "r2scan_gap_without_tail_states_ev": 1.553, "hse06_gap_ev": 1.386, "hse06_gap_without_tail_states_ev": 2.012, "relaxation": {"converged": true, "steps": 13, "energy_change_ev": -3.281, "largest_force_left_ev_per_angstrom": 0.051}, "structure_from_the_learned_potential": {"cubic_cell_side_angstrom": 13.184, "positions_angstrom": {"As": [[12.431, 3.398, 6.718], [5.378, 0.727, 10.269], [0.207, 6.722, 8.323], [10.417, 1.921, 7.01], [4.717, 12.851, 5.234], [2.223, 2.403, 5.589], [2.356, 12.545, 11.989], [3.39, 8.672, 10.575], [11.505, 0.752, 11.501], [2.23, 13.116, 5.297], [6.404, 3.272, 3.861], [9.976, 8.275, 7.092], [6.924, 2.494, 13.169], [7.649, 3.74, 8.317], [4.588, 2.531, 8.695], [7.069, 10.509, 10.221], [4.714, 1.478, 12.591], [12.665, 6.999, 4.777], [2.739, 8.193, 6.479], [13.107, 2.495, 4.519], [3.476, 10.349, 12.471], [2.343, 13.165, 2.805], [0.372, 11.03, 11.591], [9.358, 2.257, 2.452], [10.716, 2.302, 9.576], [0.345, 4.282, 11.029]], "Ga": [[10.359, 11.08, 13.057], [4.763, 5.849, 2.94], [10.401, 12.385, 4.657], [3.546, 9.557, 3.007], [9.802, 9.138, 3.52], [2.135, 6.896, 0.366], [12.277, 4.189, 1.147], [8.533, 8.522, 10.643], [9.47, 8.212, 0.552], [7.497, 10.855, 6.285], [2.434, 3.308, 1.102], [5.805, 8.168, 0.277]], "Se": [[6.368, 4.469, 1.716], [11.354, 4.596, 9.988], [0.362, 2.235, 0.717], [5.339, 5.036, 5.083], [10.453, 7.124, 2.378], [1.838, 9.41, 4.655], [6.376, 2.007, 7.151], [4.155, 6.868, 12.146], [1.356, 6.062, 6.15], [8.024, 12.479, 4.626], [12.519, 4.662, 3.552], [1.854, 5.617, 9.681], [13.109, 6.02, 12.776], [10.796, 6.232, 6.071], [1.089, 2.258, 7.756], [8.749, 3.627, 4.413], [9.394, 12.863, 11.804], [2.027, 9.275, 1.043], [9.928, 3.761, 0.65], [2.459, 5.509, 2.312], [8.545, 11.233, 8.44], [3.363, 12.646, 9.807], [8.728, 10.35, 1.605], [11.069, 0.571, 2.702], [5.05, 10.852, 6.47], [3.619, 1.996, 2.719], [5.708, 4.505, 9.51], [11.435, 13.008, 6.763], [3.479, 3.45, 12.123], [5.528, 8.143, 2.724], [5.435, 8.927, 9.319], [4.47, 11.869, 2.868], [8.794, 7.047, 8.761], [1.082, 8.949, 8.077], [8.173, 8.588, 5.388], [10.715, 8.994, 11.753], [8.402, 2.334, 10.142], [5.748, 10.537, 13.105], [11.594, 10.316, 4.43], [12.475, 12.395, 9.925], [7.392, 0.943, 1.729], [12.579, 11.722, 0.495], [7.721, 7.021, 12.546]]}}, "structure_relaxed_by_dft": {"cubic_cell_side_angstrom": 13.184, "positions_angstrom": {"As": [[12.515, 3.453, 6.869], [5.65, 0.931, 10.357], [0.164, 6.34, 7.996], [10.417, 2.046, 7.078], [4.598, 12.674, 4.925], [2.284, 2.326, 5.737], [2.626, 12.598, 11.882], [3.407, 9.008, 10.663], [11.442, 0.576, 11.724], [2.154, 13.025, 5.309], [6.555, 3.369, 4.407], [9.745, 8.854, 7.225], [6.917, 2.883, 0.128], [7.638, 3.957, 8.115], [4.635, 2.691, 8.897], [7.13, 10.537, 10.292], [4.889, 1.574, 12.671], [12.653, 6.689, 4.453], [2.605, 8.159, 6.48], [13.125, 2.383, 4.72], [3.583, 10.466, 12.679], [2.167, 0.12, 2.817], [0.613, 11.143, 11.343], [9.63, 2.223, 2.394], [10.672, 2.133, 9.637], [0.683, 4.064, 10.879]], "Ga": [[10.435, 10.925, 13.039], [4.705, 5.755, 3.018], [10.297, 12.427, 4.528], [2.998, 9.391, 2.759], [9.782, 9.073, 3.61], [1.975, 6.875, 0.47], [12.418, 3.973, 1.01], [8.538, 8.546, 10.767], [9.416, 8.035, 0.666], [7.355, 10.97, 6.129], [2.613, 3.232, 1.11], [5.72, 8.22, 0.237]], "Se": [[6.55, 4.599, 1.991], [11.581, 4.344, 10.037], [0.593, 2.105, 0.667], [5.062, 5.172, 5.259], [10.111, 6.91, 2.606], [1.743, 9.52, 4.806], [6.32, 2.14, 7.168], [3.932, 7.063, 12.135], [1.493, 5.881, 5.969], [7.936, 12.682, 4.643], [12.281, 4.361, 3.484], [1.942, 5.591, 9.529], [0.005, 5.78, 12.622], [11.028, 6.463, 6.048], [1.066, 2.11, 7.861], [8.631, 4.026, 5.055], [9.348, 12.584, 11.721], [1.13, 8.885, 1.322], [10.212, 3.397, 0.338], [2.425, 5.381, 2.323], [8.614, 10.943, 8.22], [3.692, 12.718, 9.735], [8.821, 10.234, 1.59], [11.061, 0.296, 2.458], [4.964, 10.996, 6.509], [3.736, 1.943, 2.793], [5.767, 4.743, 9.452], [11.496, 0.033, 6.503], [3.765, 3.654, 12.23], [5.168, 8.165, 2.632], [5.449, 8.921, 9.444], [4.039, 11.663, 2.595], [8.932, 7.215, 8.797], [0.795, 8.719, 7.943], [8.057, 8.68, 5.409], [10.757, 8.767, 11.915], [8.488, 2.859, 10.18], [5.968, 10.561, 12.861], [11.499, 10.342, 4.546], [12.671, 12.703, 9.906], [7.62, 1.134, 1.516], [12.675, 11.861, 0.204], [7.616, 6.988, 12.55]]}}, "run_times": ["a learned potential's quench at 0.5 K/ps in LAMMPS, 4 melts to a run, 4 runs (400 atoms): 7,594 to 7,776 s each on 4 vCPUs (AMD EPYC).", "a learned potential's quench of 6 small cells in LAMMPS (81 atoms): 221 s on 4 vCPUs (AMD EPYC).", "r²SCAN-D3 relaxation, 6 runs (81 atoms): 70 to 388 s each on 16 vCPUs (AMD EPYC, Intel Xeon).", "r²SCAN-D3 single point, 6 runs (81 atoms): 8 to 23 s each on 16 vCPUs (AMD EPYC, Intel Xeon).", "HSE06 single point, 6 runs (81 atoms): 28 to 56 s each on 16 vCPUs (AMD EPYC, Intel Xeon)."]}